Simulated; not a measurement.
{"title": "Diffusion of C through Pd, as an interstitial", "series": ["C in elemental metals, between the sites", "Light impurities in Pd, between the sites"], "method": "Plane-wave PAW DFT in VASP 6.6.1, in a neutral periodic cell of the ideal crystal, of fixed size, with no spin–orbit coupling. The supercells have no spin, though PBEsol tested the guest's main structures for a moment. The learned potentials PET-OMat-S 1.0 and PET-MAD-S 1.6 proposed structures and shaped the optimiser's steps, and give none of the values. r²SCAN relaxed them with quicker settings: a coarse 2×2×2 k-mesh, a smearing of 0.2 eV, a cutoff of 400 eV, and softer PAW datasets, some with fewer semicore shells. Those also gave the guest's force constants, by central differences with the host held still. Its final energies are single points at 500 eV, with the recommended or harder datasets, on a 5×5×5 mesh in the coarse mesh's density (Harris's energy), extrapolated from a smearing of 0.1 eV to none. For those each structure was given any symmetry that it had within 0.1 Å, and stretched to those datasets' lattice, which was relaxed at 800 eV. r²SCAN+rVV10, PBEsol and RPBE gave single points at those structures on the coarse mesh, stretched to each one's own lattice (for r²SCAN+rVV10 only to first order, by the pressure), and take r²SCAN's correction for the mesh and its force constants. Each relaxed its own gases and elements.", "search": "Between them the potentials found 4 forms and tried 46 paths. r²SCAN's runs on those that could matter numbered 3 for single points, 1 for relaxations and 1 for searches for saddles. Each new saddle that converged was followed down to its ends. Twenty random cases were searched again, harder and from another seed but with the same potentials. They gave no path that was over 0.02 eV (1%) lower. The guest may push out a host atom that stays near, but the crystal has no other defect. In a real film, grain boundaries are often much faster than the lattice.", "definitions": "A migration barrier is the highest saddle of the lowest path found on which the guest can travel without end in those directions, over its lowest form. Directions are on the conventional cell's three axes. The diffusivity is a lone interstitial's, from harmonic transition-state theory for each hop found, summed over the crystal's network of them. It counts only the guest's own vibrations, and leaves out the host's, tunnelling, recrossing, expansion, melting and changes of phase. The theory fails where a barrier is under a few kT, and an error of 0.1 eV is 0.75 decades at 400 °C. The activation energy and D₀ are those of the tangent to ln D against 1/kT. The permeability is the interstitials' steady flux times a film's thickness, with 1 bar of each named gas on one side and no guest on the other. It assumes a dilute solution, surfaces in equilibrium with the gases, and that no compound of the guest forms, so under a reactive gas it's only a coefficient, to be scaled down to the guest's real activity. A relaxation volume is the defect's swelling of the crystal at a fixed shape: the rise in the cell's pressure times its volume, over the bulk modulus for an even scaling of the perfect crystal. A free crystal's can differ much where the crystal is anisotropic or its atoms shift under pressure, and a small one even in sign. The strain energy is roughly what the even swelling would release, and hasn't been taken off.", "known_errors": "The main method was set against measurements of B, C, N or O in metals, few of which are the metals of chips: 17 activation energies were off by 11% on average (0.16 eV, at worst 0.59, and 8 too high), and their changes between hosts by 43%, with the right sign in 26 of the 27 large ones; 14 diffusivities were off by 1.3 decades on average (at worst 2.8, and 2 too high). That missed our marks for the diffusivities. Any other quantity here is unchecked. In tests, a still finer mesh moved barriers by up to 0.04 eV (3%) in eight cases, harder datasets at 600 eV by up to 0.01 eV (1%) in six, and a self-consistent density by as much in five. The fine mesh's own correction can be 0.2 eV (about 10%), so the path that the coarse one chose may not be quite the lowest. The cell's size wasn't tested. Relaxation volumes come from the coarse mesh, and were up to 12% off for five interstitials, and probably about 20% for copper's vacancy, though one doubtful test gave 50%. A hop that seemed to lie well under the highest had only one single point, which can miss its top.", "doubts": ["With spin, r²SCAN makes this crystal ferromagnetic, though PBEsol doesn't. These runs leave that out."], "host": {"name": "Pd", "structure": "face-centred cubic", "space_group": "Fm-3m (225)", "r²SCAN lattice constants, Å": [3.915, 3.915, 3.915], "r²SCAN bulk modulus, under a uniform stretch with no relaxation, GPa": 184, "supercell": "108 sites, about 12 Å or more from their images"}, "values": {"migration barrier in all three dimensions, eV": {"static": {"r²SCAN": 1.24, "r²SCAN+rVV10": 1.26, "PBEsol": 1.37, "RPBE": 1.16}, "with zero-point energies": {"r²SCAN": 1.23, "r²SCAN+rVV10": 1.26, "PBEsol": 1.36, "RPBE": 1.15}}, "agreement": "r²SCAN, r²SCAN+rVV10, PBEsol and RPBE put the lowest static barrier from 1.16 to 1.37 eV, a spread of 17% of r²SCAN's value.", "diffusivity": {"log₁₀ D, with D in m²/s": {"100 °C": {"r²SCAN": -23.0, "r²SCAN+rVV10": -23.3, "PBEsol": -24.8, "RPBE": -22.0}, "400 °C": {"r²SCAN": -15.5, "r²SCAN+rVV10": -15.7, "PBEsol": -16.5, "RPBE": -14.9}, "800 °C": {"r²SCAN": -12.1, "r²SCAN+rVV10": -12.2, "PBEsol": -12.7, "RPBE": -11.7}}, "activation energy at 400 °C, eV": {"r²SCAN": 1.24, "r²SCAN+rVV10": 1.27, "PBEsol": 1.37, "RPBE": 1.16}, "log₁₀ D₀ at 400 °C, with D₀ in m²/s": {"r²SCAN": -6.2, "r²SCAN+rVV10": -6.2, "PBEsol": -6.2, "RPBE": -6.2}}, "log₁₀ of the permeability, in atoms m⁻¹ s⁻¹": {"under CH₄ and H₂": {"100 °C": {"r²SCAN": -6.8, "r²SCAN+rVV10": -5.8, "PBEsol": -7.6, "RPBE": -7.3}, "400 °C": {"r²SCAN": 8.7, "r²SCAN+rVV10": 9.2, "PBEsol": 8.2, "RPBE": 8.4}, "800 °C": {"r²SCAN": 16.1, "r²SCAN+rVV10": 16.5, "PBEsol": 15.8, "RPBE": 15.9}}}}, "the lowest form, in r²SCAN": {"form": "The guest lies 1.96 Å from the nearest site, which is one of Pd.", "guest's nearest atoms' distances, Å": {"Pd": [2.02, 2.02, 2.02, 2.02, 2.02, 2.02]}, "guest's Bader charge, e": -0.33, "guest's Bader volume, Å³": 6.4, "quanta of the guest's vibrations, meV": [62, 62, 62], "relaxation volume, Å³": 8.5, "strain energy of the fixed cell, eV": 0.03, "atoms around the guest (x y z from it, Å)": "Pd 0.00 0.00 -2.02; Pd 0.00 0.00 2.02; Pd -2.02 0.00 0.00; Pd 2.02 0.00 0.00; Pd 0.00 -2.02 0.00; Pd 0.00 2.02 0.00; Pd -1.99 -1.99 -1.99; Pd -1.99 1.99 -1.99; Pd 1.99 -1.99 -1.99; Pd 1.99 1.99 -1.99; Pd -1.99 -1.99 1.99; Pd -1.99 1.99 1.99; Pd 1.99 -1.99 1.99; Pd 1.99 1.99 1.99"}, "the highest saddle for travel in all three dimensions, in r²SCAN": {"on a hop in which": "the guest moves 1.69 Å", "form": "The guest lies 1.61 Å from the nearest site, which is one of Pd.", "guest's nearest atoms' distances, Å": {"Pd": [1.86, 1.86, 1.86, 2.33]}, "guest's Bader charge, e": -0.26, "guest's Bader volume, Å³": 7.2, "quanta of the guest's vibrations across the path, meV": [89, 89], "relaxation volume, Å³": 10.8, "strain energy of the fixed cell, eV": 0.04, "atoms around the guest (x y z from it, Å)": "Pd 1.62 0.65 -0.65; Pd -0.65 -1.62 -0.65; Pd -0.65 0.65 1.62; Pd 1.34 -1.34 1.34; Pd -2.49 0.52 -0.52; Pd -0.52 2.49 -0.52; Pd -0.52 0.52 -2.49; Pd 1.45 -1.45 -2.51; Pd -2.51 -1.45 1.45; Pd 1.45 2.51 1.45"}, "path": {"about": "These hops can be repeated without end, with any steps between forms that differ by under 0.35 Å, which are taken to have no barrier and aren't listed. Energies here are r²SCAN's with the quicker settings, which can be 0.1 eV or more off, over form A, which is the lowest. A form with no energy wasn't fully relaxed in DFT, and its shape may be a learned potential's.", "forms": {"A": {"energy, eV": 0.0, "form": "The guest lies 1.96 Å from the nearest site, which is one of Pd.", "guest's nearest atoms' distances, Å": {"Pd": [2.02, 2.02, 2.02, 2.02, 2.02, 2.02]}}, "B": {"energy, eV": null, "form": "The guest lies 1.69 Å from the nearest site, which is one of Pd.", "guest's nearest atoms' distances, Å": {"Pd": [1.87, 1.87, 1.87, 1.87]}}}, "hops": [{"from": "A", "to": "B", "in which": "the guest moves 1.69 Å", "top, eV": 1.27}, {"from": "B", "to": "A", "in which": "the guest moves 1.69 Å", "top, eV": 1.27}]}, "run_times": ["a perfect crystal, relaxed in r²SCAN in VASP, 4 runs (1 to 2 atoms): 55 to 82 s each on 32 vCPUs (AMD EPYC).", "a perfect crystal, relaxed in PBEsol in VASP, 3 runs (1 to 2 atoms): 44 to 87 s each on 32 vCPUs (AMD EPYC).", "a perfect crystal, relaxed in RPBE in VASP, 3 runs (1 to 2 atoms): 35 to 67 s each on 32 vCPUs (AMD EPYC, Intel Xeon).", "a perfect crystal, relaxed in r²SCAN+rVV10 in VASP, 3 runs (1 to 2 atoms): 38 to 68 s each on 32 vCPUs (AMD EPYC).", "a reference gas, relaxed in r²SCAN in VASP, with its vibrations, 2 runs (2 to 5 atoms): 197 to 443 s each on 16 vCPUs (AMD EPYC).", "a reference gas, relaxed in PBEsol in VASP, with its vibrations, 2 runs (2 to 5 atoms): 195 to 223 s each on 16 vCPUs (AMD EPYC).", "a reference gas, relaxed in RPBE in VASP, with its vibrations, 2 runs (2 to 5 atoms): 90 to 269 s each on 16 vCPUs (AMD EPYC, Intel Xeon).", "a reference gas, relaxed in r²SCAN+rVV10 in VASP, with its vibrations, 2 runs (2 to 5 atoms): 550 to 2,214 s each on 16 vCPUs (AMD EPYC).", "single points in r²SCAN and r²SCAN+rVV10 in VASP, with Bader charges by critic2, and r²SCAN's levels on the fine mesh, 3 runs (108 to 109 atoms): 2,416 to 7,019 s each on 32 vCPUs (AMD EPYC, Intel Xeon).", "a PBEsol single point in VASP, on the coarse mesh, 3 runs (108 to 109 atoms): 579 to 804 s each on 16 vCPUs (AMD EPYC, Intel Xeon).", "a RPBE single point in VASP, on the coarse mesh, 3 runs (108 to 109 atoms): 672 to 1,295 s each on 16 vCPUs (AMD EPYC, Intel Xeon).", "a search for forms and paths with the learned potential PET-OMat-S 1.0, which only proposes structures (109 atoms): 574 s on 8 vCPUs (Intel Xeon).", "a search for forms and paths with the learned potential PET-MAD-S 1.6, which only proposes structures (109 atoms): 772 s on 8 vCPUs (Intel Xeon).", "the choice of the next runs, with any further paths from the learned potential PET-OMat-S 1.0, 3 runs: 1 to 2 s each on 4 vCPUs (AMD EPYC, Intel Xeon).", "a r²SCAN single point in VASP, to screen a proposed structure, 3 runs (109 atoms): 992 to 1,252 s each on 16 vCPUs (AMD EPYC).", "a r²SCAN relaxation in VASP, with the guest's force constants (109 atoms): 3,154 s on 32 vCPUs (AMD EPYC).", "a r²SCAN search for a saddle in VASP, with the guest's force constants and a descent to its ends (109 atoms): 4,413 s on 32 vCPUs (AMD EPYC).", "PBEsol single points in VASP, with and without spin, 2 runs (109 atoms): 2,209 to 2,553 s each on 16 vCPUs (AMD EPYC, Intel Xeon)."]}